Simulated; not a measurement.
{"material": "amorphous As₂₇Ge₉Te₆₄", "family": "chalcogenide glasses", "design": {"Ge": 9, "As": 27, "Sb": 0, "Si": 0, "Ga": 0, "chalcogens": {"Te": 100}}, "nominal_atomic_percent": {"As": 27, "Ge": 9, "Te": 64.0}, "method": "One small cell of this glass, which a learned potential quenched from the melt. r²SCAN-D3 in the DFT code relaxed the atoms without spin, in a cell whose volume the potential had set, and HSE06 was run on the result. A gap lies between a cell's highest filled and lowest empty levels at Γ. The gap without tail states leaves about four orbitals per hundred atoms out of each band. The formation energy is from the elements' crystals, with no correction. The quench is many orders of magnitude faster than any real melt's, and the glass has no hydrogen or pores, so a deposited film may be denser or lighter. This composition may crystallise or unmix when it is really melted. In tests r²SCAN-D3 lowered the potential's resting cells by 20 to 75 meV/atom, so the potential's structures are approximate.", "check_against_measurements": "None of these values has been checked against measurements.", "atoms_in_the_cell": {"As": 22, "Ge": 7, "Te": 52}, "shows_crystalline_order": false, "formation_energy_ev_per_atom": 0.092, "r2scan_gap_ev": 0.525, "r2scan_gap_without_tail_states_ev": 1.01, "hse06_gap_ev": 0.854, "hse06_gap_without_tail_states_ev": 1.344, "relaxation": {"converged": true, "steps": 21, "energy_change_ev": -3.979, "largest_force_left_ev_per_angstrom": 0.038}, "structure_from_the_learned_potential": {"cubic_cell_side_angstrom": 13.965, "positions_angstrom": {"As": [[11.662, 4.102, 1.729], [2.466, 4.409, 1.155], [9.596, 11.518, 7.516], [4.842, 11.034, 6.483], [8.973, 9.402, 12.346], [2.429, 6.766, 8.665], [5.756, 4.52, 5.308], [13.77, 12.334, 3.645], [7.916, 8.249, 10.389], [2.443, 5.705, 12.994], [2.652, 11.279, 9.403], [10.561, 1.36, 11.016], [5.708, 0.948, 7.298], [9.642, 13.712, 6.297], [10.424, 1.274, 13.526], [1.201, 10.124, 6.451], [0.907, 12.329, 1.396], [11.511, 11.825, 2.684], [10.18, 5.726, 2.941], [5.596, 2.032, 5.033], [9.134, 13.107, 13.365], [13.577, 4.593, 3.289]], "Ge": [[12.469, 9.727, 13.754], [10.095, 4.979, 6.286], [11.011, 2.369, 3.377], [6.583, 8.688, 1.747], [9.536, 7.442, 13.756], [7.978, 10.387, 4.306], [3.661, 0.916, 0.452]], "Te": [[13.811, 6.359, 13.541], [9.983, 0.033, 2.79], [4.791, 3.237, 0.848], [1.209, 0.963, 1.305], [7.445, 6.367, 0.941], [10.802, 3.577, 8.364], [11.944, 11.904, 8.705], [5.278, 13.331, 1.782], [8.377, 6.919, 6.767], [5.096, 8.455, 11.741], [8.255, 1.337, 7.952], [0.892, 4.887, 7.602], [12.721, 5.32, 9.333], [8.122, 5.623, 10.94], [13.174, 2.425, 4.802], [12.396, 12.365, 0.115], [11.23, 8.275, 1.622], [8.206, 10.743, 1.727], [5.914, 4.901, 7.923], [10.644, 5.604, 12.252], [13.128, 0.827, 10.958], [6.796, 12.464, 5.378], [2.038, 3.662, 11.424], [0.31, 9.796, 4.0], [2.918, 12.854, 5.777], [0.956, 8.953, 13.685], [5.246, 11.519, 9.016], [13.489, 3.149, 12.468], [6.28, 8.369, 4.315], [3.516, 0.413, 11.799], [0.6, 8.31, 9.833], [8.4, 2.846, 0.125], [3.696, 11.301, 2.799], [10.389, 10.197, 5.353], [11.431, 9.421, 11.379], [3.07, 4.954, 4.958], [2.983, 8.152, 6.479], [4.412, 9.467, 0.523], [2.517, 11.811, 12.034], [2.978, 1.977, 4.949], [6.798, 13.651, 12.104], [8.873, 3.501, 4.463], [7.268, 2.432, 11.578], [13.112, 8.787, 7.513], [3.29, 6.477, 2.541], [12.268, 0.059, 6.893], [5.048, 5.738, 11.634], [9.613, 12.838, 10.766], [2.013, 13.603, 8.332], [4.512, 2.717, 8.906], [10.016, 8.045, 8.683], [12.048, 6.224, 4.856]]}}, "structure_relaxed_by_dft": {"cubic_cell_side_angstrom": 13.965, "positions_angstrom": {"As": [[11.369, 4.092, 1.754], [2.574, 4.383, 1.576], [9.737, 11.446, 7.382], [4.816, 11.208, 6.321], [8.631, 9.24, 12.066], [2.385, 6.446, 8.539], [6.054, 4.544, 5.188], [13.79, 12.137, 3.665], [7.719, 7.939, 10.144], [2.571, 5.948, 13.612], [2.566, 11.587, 9.265], [10.86, 1.795, 11.257], [5.64, 1.057, 7.289], [9.534, 13.802, 6.529], [10.459, 1.218, 13.679], [0.973, 9.893, 6.427], [1.304, 12.235, 1.652], [11.702, 11.884, 2.273], [10.017, 5.867, 2.939], [5.787, 2.065, 4.999], [9.52, 12.954, 13.059], [13.392, 4.492, 3.176]], "Ge": [[12.078, 9.94, 13.559], [10.244, 4.77, 6.277], [10.965, 2.245, 3.38], [6.501, 8.457, 1.693], [9.482, 7.331, 13.493], [7.849, 10.409, 4.105], [3.606, 0.935, 0.369]], "Te": [[0.155, 6.698, 0.447], [10.022, 13.82, 2.771], [4.794, 3.207, 0.883], [1.398, 0.878, 1.748], [7.534, 6.18, 0.894], [10.658, 3.533, 8.544], [12.384, 11.659, 7.683], [5.256, 12.933, 1.027], [8.778, 6.952, 6.339], [4.84, 8.818, 11.926], [8.026, 0.856, 8.428], [0.717, 4.539, 7.537], [12.693, 5.19, 9.39], [7.669, 5.477, 11.133], [13.133, 2.317, 4.806], [12.652, 12.548, 13.855], [11.048, 8.014, 1.554], [7.969, 10.61, 1.497], [6.638, 4.909, 7.732], [10.446, 5.454, 11.989], [13.453, 1.295, 11.478], [6.811, 12.551, 5.19], [1.971, 4.33, 11.662], [0.244, 9.558, 3.912], [2.808, 12.907, 5.681], [0.639, 9.218, 13.316], [5.188, 11.605, 8.859], [13.648, 3.56, 13.051], [6.173, 8.387, 4.282], [3.014, 0.848, 11.741], [0.728, 8.034, 9.848], [8.294, 2.56, 0.328], [3.556, 11.637, 3.036], [10.264, 10.295, 5.076], [11.034, 9.783, 11.092], [3.412, 4.923, 5.465], [3.05, 8.209, 6.638], [4.142, 8.876, 0.631], [2.721, 12.026, 11.853], [3.11, 2.188, 4.895], [6.934, 13.412, 12.341], [8.918, 2.925, 4.908], [7.112, 2.172, 11.828], [13.178, 8.299, 7.539], [3.279, 6.433, 3.054], [11.98, 0.473, 7.489], [4.666, 6.286, 10.872], [10.542, 13.215, 10.637], [2.013, 13.961, 8.332], [4.799, 3.038, 8.739], [9.924, 7.918, 8.743], [12.077, 6.119, 4.808]]}}, "run_times": ["a learned potential's quench at 0.5 K/ps in LAMMPS, 4 melts to a run, 4 runs (400 atoms): 4,526 to 5,447 s each on 4 vCPUs (AMD EPYC, Intel Xeon).", "a learned potential's quench of 6 small cells in LAMMPS (81 atoms): 200 s on 4 vCPUs (AMD EPYC).", "r²SCAN-D3 relaxation, 6 runs (81 to 82 atoms): 174 to 308 s each on 16 vCPUs (AMD EPYC, Intel Xeon).", "r²SCAN-D3 single point, 6 runs (81 to 82 atoms): 12 to 28 s each on 16 vCPUs (AMD EPYC, Intel Xeon).", "HSE06 single point, 6 runs (81 to 82 atoms): 34 to 125 s each on 16 vCPUs (AMD EPYC, Intel Xeon)."]}